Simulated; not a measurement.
{"title": "Electromigration barriers: the Al vacancy in Ru2Al3", "crystal": {"formula": "Ru2Al3", "structure": "Os2Al3 type", "space group": "I4/mmm (139)", "r²SCAN conventional cell's edges in Å, and its angles": [3.077, 3.077, 14.286, 90.0, 90.0, 90.0]}, "method": "Plane-wave PAW DFT in our DFT code, in a periodic cell of 125 sites, at the perfect crystal's lattice at 0 K, with no spin–orbit coupling or zero-point energy. The learned potential PET-MAD proposed the starting structures, and gives none of the values. Structures and vibrations are r²SCAN's, without spin, with 0.25 eV of Gaussian smearing and k-points about 0.24 Å⁻¹ apart. Energies are single points on an interpolated mesh that is three times as fine, extrapolated from 0.15 eV of smearing to none, each with a search for lower electronic and magnetic states at 0.41 Å⁻¹. PBEsol and RPBE take those structures, scaled to their own volumes of the crystal. The smooth cutoff's middle is 450 eV in r²SCAN and 360 eV in the others. Each energy is corrected to zero pressure, by r²SCAN's stress and bulk modulus.", "lab_check": "This method missed its lab check. The main method differed from the measured values of 12 energies of vacancies' formation and migration by 12% on average; 5 elements' activation energies of self-diffusion by 3% on average; 5 elements' diffusion coefficients at high temperatures by a factor of 6.9 on average (all too low); 7 tracers' activation energies in compounds by 27% on average (5 too high); and 4 tracers' diffusion coefficients in compounds by a factor of 110 on average (all too low). Those are in Al, Co, Cu, Mo, MoSi2, Ni2Si, Ni3Al, NiAl, TiAl and W, and we found no firm value for Ru, Rh or Ir. Only the compounds' tracers were outside our limits. Compounds were taken as exactly stoichiometric, though a slight excess of one element can move their energies by more than these misses.", "our_tests": "In r²SCAN, in five or six crystals of high symmetry, cells of over twice the size moved 24 single defects' formation energies by 2% on average (0.13 eV at most), and 10 vacancies' barriers by 2% (0.08 eV). One of those cells' 9 searches for an interstitial missed its lowest form, by 0.2 eV. Denser k-points moved such energies by under 1% on average, and prefactors by up to threefold. A second search, on another potential, repeated 20 of 20 defects' barriers, and VASP's single points differed on 13 by under 1% on average (0.04 eV at most). A search can still miss a lower form or route. ", "about": "As this defect travels it carries 1 Al atom the other way. A migration barrier is the highest saddle of the lowest route found on which the defect advances without end, over the lowest form that has the same atoms, which needn't lie on that route. How much it carries depends on its number too, so the activation energy adds its formation energy, with atoms taken from or given to the bulk. That is an effective energy at 300 °C, with the chemical potentials that the bulk's single defects set at the exact composition. Rates are from classical harmonic transition-state theory, with the forms in equilibrium with each other, and are poor for barriers under about 0.15 eV. All methods use r²SCAN's vibrations of all the free atoms, in which any mode under 1.0 THz counts as that, but for a saddle's unstable one. Diffusion is that of a walk on the listed hops. A hop with no prefactor of its own takes that of r²SCAN's limiting one, and a form with no vibrations of its own takes the entropy of r²SCAN's lowest. The walk's count of parallel paths can be threefold off. The temperatures stand for a working chip, an accelerated test and the hottest step in making its wiring, at zero pressure. The current's force isn't calculated here. Lengths are in Å, volumes in Å³, charges in e and moments in μB. Bader charges are rough, and are left out where the program found their basins unstable.", "search": {"about": "The potential tried hops of near atoms of either element into an empty site, and of two in a chain where one alone fell back. The defect had to stay within about 5 Å across, with at most three further misplaced atoms or empty sites. It sought no saddle over 7 eV. r²SCAN screened the likely hops by single points, and refined the lowest routes by climbing-image elastic bands.", "on the potential": {"forms": 25, "elastic bands": 84}, "in r²SCAN": {"single points": 8, "relaxations": 2, "elastic bands": 2}}, "effective formation energy of its lowest form, eV": {"r²SCAN": 2.33, "PBEsol": 2.23, "RPBE": 2.01, "spread": "0.32 eV, or 15% of their mean size"}, "supercell": [[-7.6927, -7.6927, -7.143], [-7.6927, 7.6927, -7.143], [7.6927, -7.6927, -7.143]], "perfect crystal, in r²SCAN": {"Al": {"mean Bader charge": 1.98, "mean Bader volume": 5.53}, "Ru": {"mean Bader charge": -2.96, "mean Bader volume": 25.5}}, "forms, with energies over each method's lowest": [{"form": 1, "energy, eV": {"r²SCAN": 0.0, "PBEsol": 0.0, "RPBE": 0.0}, "in r²SCAN": {"parts": [{"part": "Al vacancy", "site's multiplicity and symmetry": "4, 4mm", "neighbours": {"Ru": "4 at 2.48, 1 at 3.06", "Al": "4 at 2.57, 1 at 2.75, 4 at 3.07"}, "neighbours in the perfect cell": {"Ru": "4 at 2.51, 1 at 2.86", "Al": "4 at 2.70, 1 at 2.77, 4 at 3.08"}, "neighbours' mean Bader charges": {"Ru": -2.62, "Al": 1.92}}], "structure": {"elements, in order": "Al74Ru50", "positions": [[-3.0773, -9.2311, -14.3074], [-3.0771, -9.2313, -11.5066], [-6.1367, -6.1715, -14.299], [-6.1198, -6.1884, -17.0641], [-6.1698, -6.1383, -11.514], [-4.6464, -7.6619, -7.1587], [-4.6229, -7.6855, -9.9327], [-12.2151, -0.0934, -11.463], [-3.0771, -6.1482, -14.2798], [-3.077, -6.1618, -17.037], [-3.0771, -6.1476, -11.5157], [-1.5078, -7.662, -7.1587], [-1.5314, -7.6855, -9.9327], [-9.3246, -0.0934, -11.4627], [1.5237, -7.6937, -7.1382], [1.5418, -7.6924, -9.9165], [-6.1608, -0.006, -11.5127], [4.6157, -7.6916, -7.1435], [4.6157, -7.6936, -9.9135], [-3.077, 0.0, -11.52], [-9.2005, -3.1079, -14.3018], [-9.224, -3.0844, -17.0757], [-9.3246, -2.9838, -11.463], [-7.7101, -4.598, -7.156], [-7.727, -4.5811, -9.9211], [0.0158, -12.3239, -11.514], [-6.1689, -3.0761, -14.2812], [-6.1508, -3.0774, -17.0595], [-6.1608, -3.071, -11.5127], [-4.6146, -4.6304, -7.1381], [-4.6159, -4.6123, -9.9165], [-4.6095, -4.6223, -4.3696], [-3.0769, -3.078, -14.2865], [-3.077, -3.076, -17.0565], [-3.077, -3.077, -11.52], [-1.5395, -4.6305, -7.1381], [-1.5382, -4.6125, -9.9164], [-1.5445, -4.6225, -4.3695], [1.5559, -4.5983, -7.1559], [1.5728, -4.5813, -9.9211], [1.5228, -4.6314, -4.371], [4.6157, -4.6217, -7.1368], [4.6156, -4.6081, -9.894], [4.6156, -4.6222, -4.3728], [-7.6865, -1.5386, -7.1367], [-7.7, -1.5384, -9.8941], [0.0066, -9.2313, -11.5157], [-4.6165, -1.5385, -7.1435], [-4.6145, -1.5385, -9.9135], [-4.6154, -1.5385, -4.377], [-1.5374, -1.5385, -7.1435], [-1.5395, -1.5385, -9.9135], [-1.5385, -1.5385, -4.377], [1.5324, -1.5386, -7.1367], [1.546, -1.5386, -9.8941], [1.5319, -1.5386, -4.3727], [-7.7101, 1.5211, -7.1559], [-7.727, 1.5041, -9.9211], [0.0157, -6.1386, -11.514], [-4.6147, 1.5533, -7.1381], [-4.616, 1.5353, -9.9165], [-4.6096, 1.5453, -4.3696], [-1.5394, 1.5534, -7.1381], [-1.5381, 1.5354, -9.9164], [-1.5445, 1.5454, -4.3696], [0.0149, -0.0009, 0.0049], [-0.0031, 0.0005, -2.7734], [0.0068, -0.0059, -11.5126], [-7.6779, 4.6165, -7.1381], [-7.6959, 4.6152, -9.9164], [0.0068, -3.0712, -11.5126], [-4.6465, 4.5848, -7.1587], [-4.6229, 4.6083, -9.9327], [-4.5223, 4.7089, -4.3199], [-10.7699, -1.5386, -12.9738], [-3.0771, -9.2313, -8.7072], [-6.137, -6.1712, -19.8954], [-6.1657, -6.1424, -8.6664], [-4.6218, -7.6866, -12.7605], [-4.5874, -7.721, -15.7947], [-10.7698, 1.5105, -12.7596], [-3.0771, -6.152, -8.6633], [-1.5324, -7.6866, -12.7605], [-9.2593, -0.0284, -8.6514], [1.5426, -7.6869, -12.7756], [-6.1499, 0.0002, -8.6574], [-3.077, 0.0045, -5.631], [-3.077, -0.0002, -8.6529], [-1.5324, -10.7759, -12.7607], [-9.2597, -3.0485, -8.6517], [-7.7098, -4.5984, -12.7523], [-7.6811, -4.6271, -15.8094], [1.5427, -10.7756, -12.7756], [-6.1499, -3.0772, -8.6574], [-4.6214, -4.6116, -12.7757], [-4.6157, -4.6114, -15.8004], [-3.0769, -3.0815, -5.631], [-3.077, -3.0768, -8.6529], [-1.5326, -4.6117, -12.7757], [-9.231, 3.0812, -8.6574], [1.5557, -4.5985, -12.7523], [-6.1657, 3.0654, -8.6664], [-3.0771, 3.105, -5.6168], [-3.0771, 3.0749, -8.6633], [-7.7205, -1.5385, -12.7599], [0.0022, -9.2313, -8.6634], [-4.6199, -1.5385, -12.7741], [3.0774, -9.2312, -8.6529], [-1.534, -1.5385, -12.7741], [-1.5387, -1.5384, -1.5099], [1.5664, -1.5386, -12.7598], [1.5364, -1.5386, -1.5203], [-7.7099, 1.5213, -12.7522], [0.0115, -6.1427, -8.6664], [-4.6215, 1.5345, -12.7756], [3.0769, -6.1583, -8.6574], [-1.5326, 1.5346, -12.7756], [-1.5383, 1.5345, -1.5144], [-0.0039, 0.006, -5.6326], [-0.0041, 0.0003, -8.6574], [-0.004, -3.083, -5.6325], [-0.0042, -3.0773, -8.6573], [3.0709, -3.0833, -5.6176], [3.1052, -3.0489, -8.6514]]}}}, {"form": 2, "energy, eV": {"r²SCAN": 1.38, "PBEsol": 1.42, "RPBE": 1.27}, "in r²SCAN": {"parts": [{"part": "Al vacancy", "site's multiplicity and symmetry": "2, 4/mmm"}]}}], "hops, with energies likewise": [{"hop": 1, "from form": 1, "to form": 1, "moves": ["Al goes 2.43 Å, from Al's site to Al's site"], "saddle, eV": {"r²SCAN": 0.91, "PBEsol": 0.82, "RPBE": 0.78}, "r²SCAN Vineyard prefactor from form 1, THz": 8.2}, {"hop": 2, "from form": 1, "to form": 2, "moves": ["Al goes 2.63 Å along about ⟨001⟩, from Al's site to Al's site"], "saddle, eV": {"r²SCAN": 2.09, "PBEsol": 2.01, "RPBE": 1.83}, "r²SCAN Vineyard prefactor from form 1, THz": 2.0}], "directions": {"in the basal plane": {"the hops in one period of r²SCAN's route, each in some orientation and sense": [1, 1], "limiting hop": {"r²SCAN": 1, "PBEsol": 1, "RPBE": 1}, "migration barrier, eV": {"r²SCAN": 0.91, "PBEsol": 0.82, "RPBE": 0.78, "spread": "0.13 eV, or 15% of their mean size"}, "activation energy, with its formation, eV": {"r²SCAN": 3.24, "PBEsol": 3.05, "RPBE": 2.79, "spread": "0.45 eV, or 15% of their mean size"}, "r²SCAN migration volume": 0.3, "rates": {"r²SCAN unstable mode, i THz": 4.6, "r²SCAN Vineyard prefactor from form 1, in the fixed cell, THz": 8.2, "prefactor with thermal expansion, as used, THz": 9.1, "log10 of the passages over one such saddle each way, per second, over the number of defects in the lowest form": {"100 °C": {"r²SCAN": 0.7, "PBEsol": 1.9, "RPBE": 2.5, "spread": 1.8}, "300 °C": {"r²SCAN": 5.0, "PBEsol": 5.7, "RPBE": 6.1, "spread": 1.1}, "400 °C": {"r²SCAN": 6.2, "PBEsol": 6.8, "RPBE": 7.1, "spread": 0.9}}}, "log10 of the defect's own diffusion coefficient at 300 °C, in cm²/s": {"r²SCAN": -10.3, "PBEsol": -9.6, "RPBE": -9.2}, "limiting saddle, in r²SCAN": {"moving atoms": [{"element": "Al", "off the straight line": 0.0, "neighbours": {"Ru": "2 at 2.45, 4 at 3.08", "Al": "4 at 2.59"}, "Bader charge": 1.76, "Bader volume": 7.6}], "structure": {"elements, in order": "Al74Ru50", "positions": [[-3.0628, -9.2455, -14.3121], [-3.0734, -9.2348, -11.508], [-6.1786, -6.1297, -14.2748], [-6.0569, -6.2514, -17.1167], [-6.1648, -6.1435, -11.5003], [-4.63, -7.6784, -7.1168], [-4.6193, -7.689, -9.921], [-11.5391, -0.7692, -10.7145], [-3.0549, -6.1357, -14.2799], [-3.1093, -6.1115, -17.0583], [-3.0718, -6.1481, -11.5117], [-1.52, -7.6705, -7.1492], [-1.5325, -7.6874, -9.9173], [-9.1885, -0.0322, -11.5137], [1.5352, -7.6959, -7.1428], [1.5382, -7.6884, -9.9146], [-6.1572, -0.0056, -11.5158], [4.6169, -7.6914, -7.143], [4.6188, -7.6957, -9.9116], [-3.0801, 0.0032, -11.5174], [-9.2068, -3.1015, -14.2973], [-9.2206, -3.0877, -17.0717], [-9.3285, -2.9798, -11.4553], [-7.6927, -4.6156, -7.143], [-7.7196, -4.5887, -9.9205], [0.0269, -12.3352, -11.5085], [-6.1609, -3.0838, -14.286], [-6.1555, -3.07, -17.0599], [-6.1471, -3.0784, -11.5122], [-4.6077, -4.6277, -7.1344], [-4.6096, -4.6151, -9.9098], [-4.6353, -4.6109, -4.3845], [-3.0803, -3.0804, -14.2861], [-3.0827, -3.0801, -17.0562], [-3.0728, -3.0774, -11.5144], [-1.571, -4.6526, -7.1176], [-1.5346, -4.6131, -9.909], [-1.5484, -4.6316, -4.3755], [1.5709, -4.5786, -7.1685], [1.5484, -4.5997, -9.9105], [1.5346, -4.6181, -4.377], [4.6077, -4.6036, -7.1516], [4.6353, -4.6204, -9.9015], [4.6096, -4.6161, -4.3762], [-7.7047, -1.5306, -7.1515], [-7.6879, -1.5582, -9.9015], [0.0005, -9.2252, -11.5192], [-4.6169, -1.5398, -7.143], [-4.6126, -1.5417, -9.9116], [-4.6187, -1.5356, -4.3744], [-1.5352, -1.5353, -7.1431], [-1.5355, -1.5329, -9.9132], [-1.5382, -1.5428, -4.3714], [1.52, -1.5607, -7.1368], [1.4958, -1.5063, -9.9153], [1.5325, -1.5438, -4.3687], [-7.7297, 1.5062, -7.1684], [-7.7086, 1.5287, -9.9105], [0.0025, -6.1502, -11.52], [-4.6124, 1.5419, -7.1429], [-4.6199, 1.5389, -9.9146], [-4.61, 1.5416, -4.3728], [-1.5318, 1.5453, -7.143], [-1.5456, 1.5399, -9.9169], [-1.5372, 1.5315, -4.3691], [0.012, -0.0079, 0.0085], [-0.0005, -0.006, -2.7668], [-0.0048, 0.0197, -11.5275], [-7.6557, 4.6481, -7.1175], [-7.6952, 4.6117, -9.909], [0.0159, -3.0672, -11.5185], [-4.6378, 4.5972, -7.1491], [-4.6209, 4.6096, -9.9173], [-4.5834, 4.5729, -4.3707], [-10.7629, -1.5454, -12.9073], [-3.0741, -9.2342, -8.691], [-6.1474, -6.1609, -19.9239], [-6.1604, -6.1479, -8.6683], [-4.6186, -7.6897, -12.738], [-4.6225, -7.6858, -15.6647], [-10.812, 1.4715, -12.6963], [-3.075, -6.1562, -8.6493], [-1.5406, -7.6906, -12.7797], [-9.2982, -0.0423, -8.7326], [1.538, -7.6863, -12.7805], [-6.1601, -0.0025, -8.6596], [-3.0771, -0.0044, -5.6312], [-3.0816, 0.0, -8.6548], [-1.5323, -10.776, -12.7608], [-9.2381, -3.0702, -8.6482], [-7.7089, -4.5994, -12.7464], [-7.6765, -4.6318, -15.8257], [1.5355, -10.7603, -12.777], [-6.1447, -3.0801, -8.652], [-4.6147, -4.6141, -12.7678], [-4.6315, -4.613, -15.7948], [-3.0796, -3.083, -5.6264], [-3.0707, -3.0776, -8.6485], [-1.5291, -4.6081, -12.7754], [-9.2321, 3.0822, -8.6546], [1.5394, -4.6207, -12.7743], [-6.1635, 3.0696, -8.6536], [-3.0612, 3.0744, -5.6342], [-3.078, 3.0756, -8.6612], [-7.69, -1.5544, -12.7772], [0.0015, -9.2303, -8.6612], [-4.6111, -1.5385, -12.7742], [3.0771, -9.2267, -8.6548], [-1.5326, -1.536, -12.7694], [-1.538, -1.5449, -1.5055], [1.6056, -1.4963, -12.6963], [1.5406, -1.5406, -1.5063], [-7.6875, 1.5377, -12.7743], [0.0075, -6.1448, -8.6536], [-4.622, 1.5391, -12.7805], [3.0796, -6.1482, -8.6596], [-1.548, 1.5417, -12.777], [-1.5355, 1.5292, -1.509], [-0.0015, -0.0009, -5.6248], [-0.0027, 0.0159, -8.6518], [-0.0075, -3.0865, -5.6324], [-0.0052, -3.0762, -8.6546], [3.075, -3.075, -5.6368], [3.1193, -3.01, -8.7326]]}}}, "along c": {"the hops in one period of r²SCAN's route, each in some orientation and sense": [2, 2, 1], "limiting hop": {"r²SCAN": 2, "PBEsol": 2, "RPBE": 2}, "migration barrier, eV": {"r²SCAN": 2.09, "PBEsol": 2.01, "RPBE": 1.83, "spread": "0.26 eV, or 13% of their mean size"}, "activation energy, with its formation, eV": {"r²SCAN": 4.42, "PBEsol": 4.24, "RPBE": 3.84, "spread": "0.58 eV, or 14% of their mean size"}, "r²SCAN migration volume": 7.4, "rates": {"r²SCAN unstable mode, i THz": 4.9, "r²SCAN Vineyard prefactor from form 1, in the fixed cell, THz": 2.0, "prefactor with thermal expansion, as used, THz": 35.0, "log10 of the passages over one such saddle each way, per second, over the number of defects in the lowest form": {"100 °C": {"r²SCAN": -14.7, "PBEsol": -13.5, "RPBE": -11.1, "spread": 3.6}, "300 °C": {"r²SCAN": -4.8, "PBEsol": -4.1, "RPBE": -2.5, "spread": 2.3}, "400 °C": {"r²SCAN": -2.1, "PBEsol": -1.5, "RPBE": -0.1, "spread": 2.0}}}, "log10 of the defect's own diffusion coefficient at 300 °C, in cm²/s": {"r²SCAN": -19.7, "PBEsol": -19.0, "RPBE": -17.4}, "limiting saddle, in r²SCAN": {"moving atoms": [{"element": "Al", "off the straight line": 0.0, "neighbours": {"Ru": "4 at 2.33"}, "Bader charge": 1.92, "Bader volume": 6.8}], "structure": {"elements, in order": "Al74Ru50", "positions": [[-3.0771, -9.2313, -15.8579], [-3.0771, -9.2312, -11.6066], [-6.2091, -6.0992, -14.2691], [-6.1815, -6.1269, -17.0997], [-6.1316, -6.1767, -11.5307], [-4.6365, -7.6719, -7.1396], [-4.6002, -7.7081, -9.9325], [-12.2409, -0.0674, -11.4475], [-3.0771, -6.134, -14.2802], [-3.0771, -6.1522, -17.0285], [-3.0771, -6.1535, -11.5331], [-1.5177, -7.6718, -7.1396], [-1.554, -7.7081, -9.9325], [-9.2987, -0.0674, -11.4475], [1.5184, -7.6986, -7.138], [1.5334, -7.6987, -9.9197], [-6.152, -0.0114, -11.5063], [4.6156, -7.6918, -7.1486], [4.6156, -7.7006, -9.9062], [-3.0771, -0.0046, -11.5181], [-9.2103, -3.098, -14.2826], [-9.2466, -3.0617, -17.0755], [-9.2986, -3.0097, -11.4475], [-7.6377, -4.6706, -7.1261], [-7.6653, -4.643, -9.9567], [-0.0226, -12.2857, -11.5306], [-6.1743, -3.0712, -14.281], [-6.1594, -3.071, -17.0627], [-6.152, -3.0656, -11.5063], [-4.6098, -4.6357, -7.138], [-4.6096, -4.6208, -9.9197], [-4.6042, -4.6134, -4.3632], [-3.0771, -3.078, -14.2916], [-3.0771, -3.0692, -17.0492], [-3.0771, -3.0725, -11.5181], [-1.5444, -4.6357, -7.138], [-1.5446, -4.6208, -9.9197], [-1.55, -4.6135, -4.3632], [1.4836, -4.6706, -7.126], [1.5112, -4.643, -9.9567], [1.5611, -4.5931, -4.3876], [4.6156, -4.6357, -7.1372], [4.6156, -4.6176, -9.8855], [4.6156, -4.6162, -4.3901], [-7.6726, -1.5386, -7.1372], [-7.6908, -1.5385, -9.8855], [0.0006, -9.2312, -11.5331], [-4.6165, -1.5386, -7.1486], [-4.6077, -1.5385, -9.9062], [-4.611, -1.5386, -4.3751], [-1.5376, -1.5385, -7.1486], [-1.5464, -1.5385, -9.9062], [-1.5432, -1.5385, -4.3751], [1.5185, -1.5385, -7.1373], [1.5366, -1.5385, -9.8855], [1.5379, -1.5385, -4.3901], [-7.6377, 1.5935, -7.1261], [-7.6654, 1.5658, -9.9566], [-0.0226, -6.1768, -11.5307], [-4.6097, 1.5587, -7.1381], [-4.6096, 1.5437, -9.9197], [-4.6042, 1.5363, -4.3633], [-1.5444, 1.5587, -7.138], [-1.5446, 1.5437, -9.9197], [-1.55, 1.5363, -4.3633], [0.0201, -0.0059, 0.005], [0.0052, -0.006, -2.7767], [-0.0022, -0.0114, -11.5063], [-7.6726, 4.6215, -7.138], [-7.6875, 4.6216, -9.9197], [-0.0022, -3.0656, -11.5062], [-4.6365, 4.5948, -7.1396], [-4.6002, 4.631, -9.9325], [-4.5482, 4.683, -4.3044], [-10.7698, -1.5386, -12.9068], [-3.0771, -9.2312, -8.6692], [-6.1417, -6.1666, -19.8805], [-6.1416, -6.1668, -8.6662], [-4.6204, -7.688, -12.7908], [-4.7248, -7.5835, -15.7591], [-10.7698, 1.5129, -12.7419], [-3.0771, -6.1614, -8.6584], [-1.5338, -7.6879, -12.7908], [-9.1221, 0.1092, -8.616], [1.5545, -7.6901, -12.7756], [-6.1385, 0.0097, -8.6633], [-3.0771, 0.0028, -5.6329], [-3.0771, 0.0057, -8.6515], [-1.5338, -10.7745, -12.7909], [-9.122, -3.1863, -8.6161], [-7.7051, -4.6032, -12.7376], [-7.7053, -4.603, -15.8092], [1.5545, -10.7723, -12.7755], [-6.1386, -3.0868, -8.6633], [-4.6182, -4.5997, -12.7756], [-4.6254, -4.6, -15.8063], [-3.0771, -3.0799, -5.6329], [-3.0771, -3.0828, -8.6515], [-1.536, -4.5997, -12.7756], [-9.2215, 3.0927, -8.6633], [1.551, -4.6032, -12.7375], [-6.1416, 3.0897, -8.6662], [-3.0771, 3.1027, -5.5988], [-3.0771, 3.0844, -8.6584], [-7.7184, -1.5385, -12.7419], [-0.0073, -9.2312, -8.6584], [-4.6184, -1.5385, -12.7759], [3.0714, -9.2313, -8.6515], [-1.5358, -1.5385, -12.7759], [-1.5328, -1.5385, -1.5085], [1.5642, -1.5385, -12.7419], [1.5458, -1.5385, -1.5154], [-7.7052, 1.5261, -12.7376], [-0.0126, -6.1668, -8.6662], [-4.6182, 1.5226, -12.7755], [3.0674, -6.1698, -8.6633], [-1.536, 1.5226, -12.7755], [-1.5288, 1.5229, -1.5203], [-0.0159, 0.0026, -5.6325], [-0.0156, 0.0097, -8.6633], [-0.0159, -3.0797, -5.6325], [-0.0156, -3.0868, -8.6633], [3.0723, -3.0818, -5.6478], [2.9678, -3.1863, -8.6161]]}}}}, "for reference, copper's vacancy, calculated alike": {"migration barrier, eV": {"r²SCAN": 0.81, "PBEsol": 0.82, "RPBE": 0.69}, "activation energy, with its formation, eV": {"r²SCAN": 1.96, "PBEsol": 2.07, "RPBE": 1.68}}, "doubts": ["Some of these results are doubtful; see the notes after them."], "notes_on_the_results": {"doubts": ["Among the single defects, which set the chemical potentials: The search found other magnetic states, lower by up to 0.53 eV in r²SCAN, 0.19 eV in PBEsol and 0.26 eV in RPBE. Their energies are used, but their structures weren't relaxed again. r²SCAN tends to overstate metals' magnetism."]}, "run_times": ["r²SCAN relaxation of the crystal, and its stresses in each functional, in our DFT code (5 atoms): 140 s on 16 vCPUs (AMD EPYC).", "r²SCAN relaxation in our DFT code, 2 runs (124 to 125 atoms): 15 to 61 s each on 16 vCPUs (AMD EPYC).", "r²SCAN single point, with a search for lower electronic states, in our DFT code (125 atoms): 204 s on 16 vCPUs (AMD EPYC).", "PBEsol single point, with a search for lower electronic states, in our DFT code, 5 runs (124 to 125 atoms): 13 to 19 s each on one H200.", "RPBE single point, with a search for lower electronic states, in our DFT code, 5 runs (124 to 125 atoms): 12 to 20 s each on one H200.", "r²SCAN vibrations in our DFT code, 5 runs (124 to 125 atoms): 15 to 191 s each on one H200.", "search for forms and paths on a learned potential (124 atoms): 720 s on 16 vCPUs (AMD EPYC).", "r²SCAN single points on proposed structures in our DFT code, 2 runs (124 atoms): 75 to 243 s each on 16 vCPUs (AMD EPYC).", "r²SCAN relaxation in our DFT code (124 atoms): 8 s on one H200.", "r²SCAN climbing-image elastic band in our DFT code, 2 runs (124 atoms): 440 to 503 s each on 16 vCPUs (AMD EPYC).", "r²SCAN single point, with a search for lower electronic states, in our DFT code, 4 runs (124 atoms): 19 to 34 s each on one H200."]}